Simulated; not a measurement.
{"formula": "TiMoP2", "space_group": "Imm2", "property": "plasma frequency and Fermi velocity", "method": {"name": "r²SCAN", "program": "The DFT code and BoltzTraP2 26.3.1", "known_error": "In our tests on 28 metals, its plasma frequencies missed the measured ones by 13% in the median and were mostly too high, most of all in the magnets Fe and FeSn, at 1.7 and 2.6 times the measured."}, "notes": ["The sums over the Fermi surface are at 300 K, without spin–orbit coupling. The plasma frequency is Drude's, unscreened. All electrons are taken to have one mean free path λ, which isn't calculated. Correlations that make electrons heavier are left out."], "caution": "Some of these results are doubtful; see the notes after them.", "structure": {"cell": {"a": 3.2, "b": 3.302, "c": 11.151}, "sites": [["Ti", "2a", 0, 0, 0], ["Mo", "2b", 0, 0.5, 0.246], ["P", "2a", 0, 0, 0.5807], ["P", "2b", 0, 0.5, 0.8323]], "relaxed_in": "r²SCAN", "starting_structure": "a guess, made by putting other elements into another crystal's structure, and relaxing or resizing it with learned potentials"}, "values": {"plasma_frequency_eV": 1.62, "rms_fermi_velocity_1e5_m_per_s": 3.81, "resistivity_times_mean_free_path_1e-16_ohm_m2": 82.3, "lowest_plasma_frequency_eV": 0.98, "highest_plasma_frequency_eV": 2.11, "resistivity_times_mean_free_path_along_best_axis_1e-16_ohm_m2": 51.0, "resistivity_times_mean_free_path_along_worst_axis_1e-16_ohm_m2": 176}, "ground_state": {"method": "r²SCAN", "program": "dft", "energy_above_hull_meV_per_atom": 31, "magnetic_order": "none"}, "notes_on_the_results": {"notes": ["The plasma frequency is 2.11 eV along a, 1.56 along b and 0.98 along c, with a root mean square of 1.62. On their own k-mesh, these sums have 0.10 states per eV and atom at the Fermi level.", "The resistivity times λ is 51.0 × 10⁻¹⁶ Ω m² along a, 89.8 along b and 176 along c, with a harmonic mean of 82.3.", "A check of the slopes at some points suggests that the interpolation makes the plasma frequency about 4% too high.", "The remaining notes are on the crystal's structure and ground state.", "Learned potentials relaxed some other structures of this formula and put them higher, and DFT didn't calculate them, so one may still be lower."]}, "run_times": {"this_property": ["r²SCAN single point with band energies, 6 runs (4 atoms, 768 k-points): from 11 s to 19 s (both of those: bands at 320 k-points) on 4 vCPUs (AMD EPYC), summing to 88 s.", "r²SCAN single point with band energies, 7 runs (4 atoms, 768 k-points): from 10 s (bands at 2,116 k-points) to 18 s (bands at 2,912 k-points) on 16 vCPUs (AMD EPYC), summing to 98 s.", "BoltzTraP2, band interpolation and Boltzmann transport, 3 runs (4 atoms): from 3 s (2 bands, 197 irreducible k-points) to 10 s (3 bands, 1,384 irreducible k-points) on 4 vCPUs (AMD EPYC), summing to 18 s.", "BoltzTraP2, band interpolation and Boltzmann transport, 2 runs (4 atoms, 3 bands): 60 s (4,232 irreducible k-points) and 8.0 min (11,647 irreducible k-points) on 32 vCPUs (AMD EPYC).", "Together these used 5.3 vCPU-hours."]}}